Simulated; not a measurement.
{"series": "Pairs of B on a site of Si with a defect on a site of Si in SiGe ordered as zinc blende, at the charge 0", "what_changes": "the partner", "about": "These values are gathered from the members' own records, and the series may have further members that aren't given here. A pair of members is compared in the methods that have both. The methods disagree on it if two put it in opposite orders, each by more than any stated margin, and it's otherwise too close to tell if one is within that margin. Signs are counted likewise. A percentage is null where the mean size is within the margin. Agreement between methods doesn't show that they're right.", "quantities": [{"quantity": "the relaxation volume, in Å³", "methods_and_checks": ["Plane-wave PAW DFT, from supercells' stresses, with each method on its own lattice. Against measurements, and as a share of their mean size, HSE06 missed the volumes of 12 dopants in Si, Ge, GaAs and diamond by 20% on average, the pressure shifts of 16 levels in Si, Ge, GaAs and InP by 19%, and the traceless dipoles of 6 defects in Si and diamond by 26%, with every clear sign right. Most of those levels' shifts are largely the band's own. No other host was checked, and so no oxide or nitride."], "members": [{"member": "Sb on a site of Si", "HSE06": -4.9, "DD-r²SCAN": -4.3, "r²SCAN": -4.2}, {"member": "a vacancy of Si", "HSE06": -24.4, "DD-r²SCAN": -23.5, "r²SCAN": -23.9}], "agreement": {"margin": 0.7, "all methods": {"on_each_member's_sign": {"agree": 2, "disagree": 0}, "on_each_pair's_order": {"agree": 1, "disagree": 0}}, "DD-r²SCAN against HSE06": {"on_each_member's_sign": {"agree": 2, "disagree": 0}, "on_each_pair's_order": {"agree": 1, "disagree": 0}, "mean_difference": 0.75, "mean_absolute_difference_as_percent_of_the_mean_size": 5.1, "mean_absolute_difference_in_changes_between_members_as_percent_of_their_mean_size": 1.5}, "r²SCAN against HSE06": {"on_each_member's_sign": {"agree": 2, "disagree": 0}, "on_each_pair's_order": {"agree": 1, "disagree": 0}, "mean_difference": 0.6, "mean_absolute_difference_as_percent_of_the_mean_size": 4.1, "mean_absolute_difference_in_changes_between_members_as_percent_of_their_mean_size": 1.0}}}]}